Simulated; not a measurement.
{"formula": "LaIrAl4Si2", "space_group": "P4/mmm", "property": "orbital make-up of the electronic states", "method": {"name": "r²SCAN, with Löwdin's projections of the states", "program": "our DFT code", "known_error": "In our tests on 61 crystals, our DFT code and VASP agreed within 0.05 eV on a centre and 1 point on a share nine times in ten, but another choice of orbitals often changes a share by 10 to 60% of itself, and typically moves a centre by 0.1 eV, or by 0.3 for an early metal's d and 0.7 for a metal's p."}, "notes": ["Our DFT code projects the states on free atoms' orbitals, made orthogonal by Löwdin's method, and our own script averages over energy, so counts and shares are approximate.", "A shell's centre is the mean energy of the middle 80% of its filled states, over all its element's atoms, and its marks are the means around their 10% and 90% points. Its count includes its share of the bonds, so a formally empty shell has one too.", "Energies are from the Fermi level, and states are counted down to −12 eV, or −17 for La 5d, Al 3p and Si 3p. A shell may have gaps between its marks, so its centre is a mean and needn't be a level. Weight in a distant band can pull a mark far out, and the centre too.", "Densities of states are of both spins, and are converged to about 5%, except beside narrow peaks and in dips. Those at the Fermi level are averaged over about 0.1 eV, so beside a steep edge they take in its tail.", "The rest of the states lies in shells that aren't named, such as most elements' outer s, or in no orbital, as between the atoms. Most metals' empty p shells aren't projected on, so their neighbours' counts and shares take in part of that weight.", "The d shell of La is wide enough to take in part of the neighbours' states, so its weight in the filled states and at the Fermi level can be too high.", "The f shell of La is empty in the free atom, so its count is mixed in from other states, and its weight in the filled states and at the Fermi level depends much on the projection.", "These states are calculated without spin–orbit coupling, which would split Ir 5d."], "values": {"filled_shells": {"La 5d": {"electrons_per_atom": 2.2, "centre_eV": -3.19, "lower_mark_eV": -8.2, "upper_mark_eV": -0.7}, "La 4f": {"electrons_per_atom": 0.3, "centre_eV": -1.42, "lower_mark_eV": -4.9, "upper_mark_eV": -0.1}, "Ir 5d": {"electrons_per_atom": 8.2, "centre_eV": -3.52, "lower_mark_eV": -5.4, "upper_mark_eV": -1.9}, "Al 3p": {"electrons_per_atom": 2.0, "centre_eV": -4.13, "lower_mark_eV": -8.8, "upper_mark_eV": -0.8}, "Si 3p": {"electrons_per_atom": 2.9, "centre_eV": -3.76, "lower_mark_eV": -7.3, "upper_mark_eV": -1.2}}, "states_at_the_fermi_level_per_eV_per_atom": 0.28, "mean_states_per_eV_per_atom_in_ranges_from_the_fermi_level": {"−1.5 to 0 eV": 0.3, "−0.3 to 0 eV": 0.38, "0 to 0.3 eV": 0.19, "0 to 1.5 eV": 0.38}, "shares_at_the_fermi_level_percent": {"Al 3p": 37, "Si 3p": 18, "La 5d": 14, "La 4f": 8, "Ir 5d": 3, "the rest": 19}, "states_at_the_fermi_level_per_eV_per_atom_of_its_element": {"La 5d": 0.32, "La 4f": 0.18, "Ir 5d": 0.07, "Al 3p": 0.21, "Si 3p": 0.2}}, "structure": {"cell": {"a": 4.261, "c": 8.056}, "sites": [["La", "1a", 0, 0, 0], ["Ir", "1b", 0, 0, 0.5], ["Al", "4i", 0, 0.5, 0.3345], ["Si", "2h", 0.5, 0.5, 0.1435]], "relaxed_in": "r²SCAN", "starting_structure": "a guess, made by putting other elements into another crystal's structure, and relaxing or resizing it with learned potentials"}, "ground_state": {"method": "r²SCAN", "program": "our DFT code", "energy_above_hull_meV_per_atom": 0, "magnetic_order": "none"}, "notes_on_the_results": {"notes": ["Within 1.5 eV of the Fermi level the density of states, per eV and atom and averaged over about 0.1 eV, is highest (0.80) at the upper end of that range. Within 1.5 eV of the Fermi level it is lowest (0.18) at +0.15 eV."]}, "run_times": {"this_property": ["Our DFT code, r²SCAN single point with density of states (8 atoms, 320 k-points, 2,048-point k-mesh for the density of states): 10 s on 16 vCPUs (AMD EPYC)."]}}